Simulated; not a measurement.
{"formula": "NbPd6Ag5", "space_group": "Cmmm", "property": "orbital make-up of the electronic states", "method": {"name": "r²SCAN, with Löwdin's projections of the states", "program": "our DFT code", "known_error": "In our tests on 61 crystals, our DFT code and VASP agreed within 0.05 eV on a centre and 1 point on a share nine times in ten, but another choice of orbitals often changes a share by 10 to 60% of itself, and typically moves a centre by 0.1 eV, or by 0.3 for an early metal's d and 0.7 for a metal's p."}, "notes": ["Our DFT code projects the states on free atoms' orbitals, made orthogonal by Löwdin's method, and our own script averages over energy, so counts and shares are approximate.", "A shell's centre is the mean energy of the middle 80% of its filled states, over all its element's atoms, and its marks are the means around their 10% and 90% points. Its count includes its share of the bonds, so a formally empty shell has one too.", "Energies are from the Fermi level, and states are counted down to −12 eV, or −17 for Nb 4d. A shell may have gaps between its marks, so its centre is a mean and needn't be a level. Weight in a distant band can pull a mark far out, and the centre too.", "Densities of states are of both spins, and are converged to about 5%, except beside narrow peaks and in dips. Those at the Fermi level are averaged over about 0.1 eV, so beside a steep edge they take in its tail.", "The rest of the states lies in shells that aren't named, such as most elements' outer s, or in no orbital, as between the atoms. Most metals' empty p shells aren't projected on, so their neighbours' counts and shares take in part of that weight."], "structure": {"cell": {"a": 4.094, "b": 12.283, "c": 7.638}, "sites": [["Nb", "2a", 0, 0, 0], ["Pd", "4l", 0, 0.5, 0.234], ["Pd", "8n", 0, 0.1613, 0.2435], ["Ag", "2d", 0, 0, 0.5], ["Ag", "4i", 0, 0.3296, 0], ["Ag", "4j", 0, 0.3342, 0.5]], "relaxed_in": "r²SCAN", "starting_structure": "a guess, made by putting other elements into a known structure and scaling its cell"}, "values": {"filled_shells": {"Nb 4d": {"electrons_per_atom": 3.9, "centre_eV": -3.3, "lower_mark_eV": -5.6, "upper_mark_eV": -0.6}, "Pd 4d": {"electrons_per_atom": 9.4, "centre_eV": -2.76, "lower_mark_eV": -5.1, "upper_mark_eV": -1.3}, "Ag 4d": {"electrons_per_atom": 9.8, "centre_eV": -4.62, "lower_mark_eV": -5.8, "upper_mark_eV": -2.5}}, "states_at_the_fermi_level_per_eV_per_atom": 0.31, "mean_states_per_eV_per_atom_in_ranges_from_the_fermi_level": {"−1.5 to 0 eV": 0.71, "−0.3 to 0 eV": 0.33, "0 to 0.3 eV": 0.38, "0 to 1.5 eV": 0.51}, "shares_at_the_fermi_level_percent": {"Pd 4d": 31, "Nb 4d": 25, "Ag 4d": 7, "the rest": 37}, "states_at_the_fermi_level_per_eV_per_atom_of_its_element": {"Nb 4d": 0.94, "Pd 4d": 0.19, "Ag 4d": 0.049}}, "ground_state": {"method": "r²SCAN", "program": "our DFT code", "energy_above_hull_meV_per_atom": 54, "magnetic_order": "none"}, "notes_on_the_results": {"notes": ["Within 1.5 eV of the Fermi level the density of states, per eV and atom and averaged over about 0.1 eV, is highest (1.66) at −1.45 eV. Within 1.5 eV of the Fermi level it is lowest (0.31) at the Fermi level."]}, "run_times": {"this_property": ["Our DFT code, r²SCAN single point with density of states (12 atoms, 405 k-points, 2,601-point k-mesh for the density of states): 85 s on 16 vCPUs (Intel Xeon)."]}}